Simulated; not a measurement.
{"material": "R-3c Zr₃O(0001) on Fm-3m MgO(100)", "family": "metals on semiconductors and insulators", "design": {"substrate": "MgO", "film": "Zr3O", "fit": 1}, "method": "One abrupt interface between two stoichiometric slabs in vacuum, at 0 K, with the film strained to the substrate. Indices are on the axes of each space group's standard setting. Each crystal was relaxed beforehand in r²SCAN+rVV10 in VASP. The learned potential PET-MAD ranked its faces and endings, and with D3 chose the arrangement, and but for magnetic metals and some other magnets set the film's thinning and inner displacements and each slab's far face, which DFT holds as they are. r²SCAN+rVV10 in our DFT code (PAW, 480 eV, dipole correction) relaxed up to 6 Å on each side of the interface, and the same atoms of each slab alone, for up to three pairs of endings. The values are those of the pair with the highest work of separation less the cost of its two cuts, which is the potential's less what the bare slabs gain in DFT. Band edges are those of the unstrained bulk crystals in HSE06, plus any spin–orbit shift from r²SCAN in VASP, lined up by the atoms' potentials in each slab's middle, and followed to the interface along any field there.", "check_against_measurements": {"summary": "The barriers were compared with published measurements on 249 pairs, whatever face was measured and with a pair's two barriers related by its measured gap, and were 0.45 eV off for electrons and 0.53 for holes (root mean square), with the largest misses on wide gaps. Their differences between two substrates under one metal beat predicting none, though for electrons only narrowly without the gaps of over 5 eV, but those between two metals on one substrate didn't: they were 0.44 eV off against 0.38, though 70% of those measured at 0.2 eV or more had the right sign. The works were compared with those of 62 pairs, mostly from liquid drops on ceramics or glass and then raised by 28% (the median by which the solid metals' calculated surface energies exceed their liquids' measured surface tensions), and were 0.76 J/m² too high on average, most of all on nitrides, SiC and diamond, and their differences were worse than predicting none (1.04 against 0.54 J/m²). The dipole is unchecked. Where two metals' barriers were calculated to differ by 0.65 eV or more, the measured difference was typically a third of that, so a ranking of metals is the calculation's, and may not hold in real contacts. The 25 electron barriers that were calculated at 0.6 eV or less, with 1.5 eV or more for holes, were 0.5 eV too low on average. About a fifth of the library was added after this comparison: most of its magnets, ordered alloys and semimetals, every crystal of over 24 atoms, and those with Pr, Nd or a noble gas. Eleven electron barriers with those metals, seven of them Cr's, were then 0.77 eV off, or 0.43 without Cr on BN, which was 2.2 eV too low. Three more were stopped unfinished.", "properties": {"electron barrier": {"bar": "missed, with an error in a change of substrate of 0.63 eV, against a bar of 0.40 and 1.31 for predicting no change", "least_change_taken_as_resolved": "0.65 eV"}, "hole barrier": {"bar": "missed, with an error in a change of substrate of 0.80 eV, against a bar of 0.40 and 1.71 for predicting no change", "least_change_taken_as_resolved": "0.8 eV"}}, "failed": {"a barrier's change between two metals on one substrate": "an error of 0.44 eV, against a bar of 0.40 and 0.38 for predicting no change", "work of separation": "an error in a change of 1.04 J/m², against a bar of 0.45 and 0.54 for predicting no change"}}, "known_limit": "Against measurements of liquid metals on crystals with a gap, this method's works of separation did worse than predicting no change. They are those of ideal, clean faces, and can be many times the measured ones, above all on diamond, SiC and nitrides. Our DFT code often warns that a k-mesh, which is shifted off Γ, lacks the crystal's symmetry. For 107 bulk crystals with that warning, the HSE06 gaps were within 0.1 eV of VASP's. Its effect on the slabs is untested.", "warnings": ["Nothing tests how far the two crystals would react in time, or whether this interface could be grown. Other faces, endings or oxygen contents can give very different values."], "substrate": {"formula": "MgO", "space_group": "Fm-3m", "lattice_lengths_A": [4.185, 4.185, 4.185], "face": "(100)", "cells_in_the_ending": 1, "outer_planes_before_relaxing": "MgO, MgO at 2.1 Å", "on_the_relaxed_bare_face": "each element's outermost atom lies at a depth of 0.0 Å for O and 0.0 Å for Mg", "hse06_gap_eV": 6.69, "r2scan_rvv10_gap_without_spin_orbit_coupling_eV": 5.78, "spin_orbit_coupling_included": false, "bare_ionisation_energy_eV": 6.3, "bare_electron_affinity_eV": -0.39}, "film": {"formula": "Zr3O", "space_group": "R-3c", "lattice_lengths_A": [5.644, 5.644, 15.541], "face": "(0001)", "cells_in_the_ending": 1, "outer_planes_before_relaxing": "Zr₃, O at 1.3 Å, Zr₃ at 2.6 Å", "on_the_relaxed_bare_face": "each element's outermost atom lies at a depth of 0.0 Å for Zr and 1.2 Å for O", "note": "The lattice lengths are the unstrained crystal's, and the bare levels the strained film's.", "bare_work_function_eV": 4.32}, "fit": "3 cells of Zr₃O(0001) on 10 of MgO(100), with [1-210] along [011], in 87.6 Å² and 240 atoms; the film is strained by +4.9% and +0.9% in the plane and −1.8% along its normal", "values": {"electron_barrier_eV": 2.09, "hole_barrier_eV": 4.6, "work_of_separation_J_per_m2": 1.33, "shortest_distance_across_A": 2.3, "interface_dipole_eV": 2.63}, "standard_errors": {}, "definitions": {"electron_barrier_eV": "The substrate's conduction edge less the Fermi level.", "hole_barrier_eV": "The Fermi level less the substrate's valence edge.", "work_of_separation_J_per_m2": "The energy to part the interface into two relaxed slabs, with the film still strained.", "shortest_distance_across_A": "The shortest distance between an atom of the substrate and one of the film.", "interface_dipole_eV": "How far joining raises the film's levels against the substrate's, from where a common vacuum level puts them."}, "search": ["the learned potential PET-MAD, with D3's dispersion, relaxed 32 placings of 2 pairs of endings, and has a work of separation of 1.52 J/m² for this one", "MgO ends, before relaxing and in one cell of its face, in MgO, MgO at 2.1 Å", "Zr₃O ends, before relaxing and in one cell of its face, in Zr₃, O at 1.3 Å, Zr₃ at 2.6 Å"], "other_endings": ["in the same DFT with Zr₃O ending in O, Zr₃ at 1.3 Å, O at 2.6 Å, which ranks 0.37 J/m² behind: electron barrier 2.72 eV, hole barrier 3.97 eV, dipole +1.64 eV and work of separation 0.99 J/m², with a bare work function of 3.97 eV for Zr₃O and O–Mg nearest across (its joined cell's furthest atom, of O, moved 0.59 Å)"], "bonding": "shortest distance across 2.30 Å (Zr–O, the film's atom first); contacts within 1.17 times their covalent radii and 0.7 Å of both atoms' shortest: Zr–O 9.1 per nm² at 2.30–2.81 Å, Zr–Mg 12.6 per nm² at 3.01–3.19 Å", "structure": {"cell_A": [[-5.918, 0.0, 0.0], [-2.959, -14.795, 0.0], [0.0, 0.0, 44.8]], "symbols": "Mg O Mg O Mg O Mg O Mg O Mg O Mg O Mg O Mg O Mg O Mg O Mg O Mg O Mg O Mg O Mg O Mg O Mg O Mg O Mg O Mg O Mg O Mg O Mg O Mg O Mg O Mg O Mg O Mg O Mg O Mg O Mg O Mg O Mg O Mg O Mg O Mg O Mg O Mg O Mg O Mg O Mg O Mg O Mg O Mg O Mg O Mg O Mg O Mg O Mg O Mg O Mg O Mg O Mg O Mg O Mg O Mg O Mg O Mg O Mg O Mg O Mg O Mg O Mg O Mg O Mg O Mg O Mg O Mg O Mg O Mg O Mg O Mg O Mg O Mg O Mg O Mg O Mg O Mg O Mg O Mg O Mg O Mg O Mg O Mg O Mg O Mg O Mg O Mg O Mg O O Zr Zr Zr O Zr Zr Zr O Zr Zr Zr O Zr Zr Zr O Zr Zr Zr O Zr Zr Zr O Zr Zr Zr O Zr Zr Zr O Zr Zr Zr O Zr Zr Zr O Zr Zr Zr O Zr Zr Zr O Zr Zr Zr O Zr Zr Zr O Zr Zr Zr", "substrate_atoms": 180, "positions_from_the_learned_potential_A": [[-5.92, -11.84, 7.25], [-4.44, -10.36, 7.23], [-4.44, -10.36, 9.34], [-5.92, -11.84, 9.36], [-2.96, -8.88, 11.43], [-4.44, -10.36, 11.45], [-4.44, -10.36, 13.53], [-5.92, -8.88, 13.53], [-5.92, -11.84, 15.62], [-4.44, -10.36, 15.62], [-4.44, -10.36, 17.72], [-2.96, -11.84, 17.72], [-5.92, -11.84, 19.81], [-4.44, -10.36, 19.8], [-4.43, -10.36, 21.9], [-5.91, -11.84, 21.9], [-5.94, -11.81, 24.04], [-4.43, -10.4, 24.04], [-5.92, -8.88, 7.25], [-4.44, -7.4, 7.23], [-4.44, -7.4, 9.34], [-5.92, -8.88, 9.36], [-2.96, -5.92, 11.43], [-4.44, -7.4, 11.45], [-4.44, -7.4, 13.53], [-5.92, -5.92, 13.53], [-5.92, -8.88, 15.62], [-4.44, -7.4, 15.62], [-4.44, -7.4, 17.72], [-2.96, -8.88, 17.72], [-5.91, -8.88, 19.81], [-4.43, -7.4, 19.79], [-4.43, -7.4, 21.88], [-5.89, -8.88, 21.89], [-5.91, -8.87, 24.01], [-4.42, -7.4, 24.06], [-5.92, -5.92, 7.25], [-4.44, -4.44, 7.23], [-4.44, -4.44, 9.34], [-5.92, -5.92, 9.36], [-2.96, -2.96, 11.43], [-4.44, -4.44, 11.45], [-4.44, -4.44, 13.53], [-5.92, -2.96, 13.53], [-5.92, -5.92, 15.62], [-4.44, -4.44, 15.62], [-4.44, -4.44, 17.72], [-2.96, -5.92, 17.72], [-5.91, -5.92, 19.81], [-4.44, -4.44, 19.8], [-4.43, -4.43, 21.9], [-5.89, -5.92, 21.89], [-5.9, -5.92, 24.0], [-4.42, -4.39, 24.03], [-5.92, -2.96, 7.25], [-4.44, -1.48, 7.23], [-4.44, -1.48, 9.34], [-5.92, -2.96, 9.36], [-2.96, -0.0, 11.43], [-4.44, -1.48, 11.45], [-4.44, -1.48, 13.53], [-0.0, -0.0, 13.53], [-5.92, -2.96, 15.62], [-4.44, -1.48, 15.62], [-4.44, -1.48, 17.72], [-2.96, -2.96, 17.72], [-5.92, -2.96, 19.81], [-4.44, -1.48, 19.8], [-4.45, -1.48, 21.9], [-5.9, -2.96, 21.9], [-5.93, -2.99, 24.05], [-4.46, -1.37, 24.06], [-2.96, -11.84, 7.25], [-7.4, -10.36, 7.23], [-7.4, -10.36, 9.34], [-2.96, -11.84, 9.36], [-5.92, -8.88, 11.43], [-7.4, -10.36, 11.45], [-7.4, -10.36, 13.53], [-2.96, -8.88, 13.53], [-2.96, -11.84, 15.62], [-7.4, -10.36, 15.62], [-7.4, -10.36, 17.72], [-5.92, -11.84, 17.72], [-2.96, -11.84, 19.81], [-7.4, -10.36, 19.81], [-7.39, -10.34, 21.9], [-2.98, -11.84, 21.9], [-2.94, -11.81, 24.02], [-7.39, -10.31, 23.94], [-2.96, -8.88, 7.25], [-1.48, -7.4, 7.23], [-1.48, -7.4, 9.34], [-2.96, -8.88, 9.36], [-5.92, -5.92, 11.43], [-1.48, -7.4, 11.45], [-1.48, -7.4, 13.53], [-2.96, -5.92, 13.53], [-2.96, -8.88, 15.62], [-1.48, -7.4, 15.62], [-1.48, -7.4, 17.72], [-5.92, -8.88, 17.72], [-2.96, -8.88, 19.81], [-7.39, -7.4, 19.8], [-7.39, -7.4, 21.89], [-2.97, -8.88, 21.89], [-2.94, -8.87, 24.03], [-7.39, -7.4, 23.93], [-2.96, -5.92, 7.25], [-1.48, -4.44, 7.23], [-1.48, -4.44, 9.34], [-2.96, -5.92, 9.36], [-5.92, -2.96, 11.43], [-1.48, -4.44, 11.45], [-1.48, -4.44, 13.53], [-2.96, -2.96, 13.53], [-2.96, -5.92, 15.62], [-1.48, -4.44, 15.62], [-1.48, -4.44, 17.72], [-5.92, -5.92, 17.72], [-2.96, -5.92, 19.81], [-1.48, -4.44, 19.81], [-1.47, -4.45, 21.9], [-2.97, -5.92, 21.89], [-2.94, -5.93, 24.03], [-1.46, -4.5, 23.94], [-2.96, -2.96, 7.25], [-1.48, -1.48, 7.23], [-1.48, -1.48, 9.34], [-2.96, -2.96, 9.36], [-0.0, -0.0, 11.43], [-1.48, -1.48, 11.45], [-1.48, -1.48, 13.53], [-2.96, -0.0, 13.53], [-2.96, -2.96, 15.62], [-1.48, -1.48, 15.62], [-1.48, -1.48, 17.72], [-5.92, -2.96, 17.72], [-2.96, -2.96, 19.81], [-1.48, -1.48, 19.81], [-1.48, -1.5, 21.9], [-2.97, -2.96, 21.9], [-2.92, -2.99, 24.03], [-1.48, -1.55, 23.96], [-2.96, -0.0, 7.25], [-4.44, -13.32, 7.23], [-4.44, -13.32, 9.34], [-2.96, -0.0, 9.36], [-2.96, -11.84, 11.43], [-4.44, -13.32, 11.45], [-4.44, -13.32, 13.53], [-5.92, -11.84, 13.53], [-2.96, -0.0, 15.62], [-4.44, -13.32, 15.62], [-4.44, -13.32, 17.72], [-0.0, -0.0, 17.72], [-2.96, -0.0, 19.81], [-4.44, -13.32, 19.8], [-4.45, -13.32, 21.9], [-2.97, -0.0, 21.9], [-5.94, -14.79, 23.99], [-4.47, -13.41, 24.05], [-0.0, -0.0, 7.25], [-7.4, -13.32, 7.23], [-7.4, -13.32, 9.34], [-0.0, -0.0, 9.36], [-5.92, -11.84, 11.43], [-7.4, -13.32, 11.45], [-7.4, -13.32, 13.53], [-2.96, -11.84, 13.53], [0.0, 0.0, 15.62], [-7.4, -13.32, 15.62], [-7.4, -13.32, 17.72], [-2.96, -0.0, 17.72], [-2.96, -14.8, 19.81], [-7.4, -13.31, 19.81], [-7.4, -13.3, 21.9], [-2.97, -14.79, 21.9], [-2.99, -14.79, 24.01], [-7.41, -13.24, 23.96], [-6.52, -4.02, 37.57], [-4.67, -4.0, 36.62], [-1.48, -5.62, 36.58], [-1.56, -2.46, 36.57], [-3.57, -2.39, 35.34], [-2.55, -0.82, 34.1], [-2.69, -4.05, 34.14], [-5.51, -2.36, 34.14], [-3.55, -5.7, 32.86], [-1.59, -5.67, 31.6], [-1.48, -2.41, 31.58], [-4.55, -4.09, 31.57], [-6.51, -4.08, 30.33], [-5.49, -2.54, 29.02], [-5.61, -5.77, 29.1], [-2.52, -3.98, 29.07], [-3.57, -2.46, 27.86], [-1.49, -2.06, 26.61], [-4.35, -4.27, 26.47], [-4.44, -1.15, 26.36], [-6.52, -13.88, 37.57], [-4.67, -13.87, 36.62], [-4.44, -0.69, 36.58], [-7.48, -12.33, 36.57], [-3.57, -12.26, 35.34], [-2.55, -10.68, 34.1], [-8.61, -13.91, 34.14], [-5.51, -12.23, 34.14], [-0.59, -0.77, 32.86], [-4.55, -0.73, 31.6], [-7.4, -12.28, 31.58], [-4.55, -13.96, 31.57], [-6.55, -13.9, 30.33], [-5.57, -12.29, 29.03], [-2.76, -0.71, 29.05], [-8.58, -14.0, 29.09], [-3.62, -12.32, 27.87], [-7.46, -12.71, 26.59], [-4.49, -13.64, 26.38], [-4.39, -10.53, 26.45], [-3.56, -8.95, 37.57], [-7.63, -8.94, 36.62], [-4.44, -10.56, 36.58], [-4.52, -7.4, 36.57], [-6.53, -7.33, 35.34], [-5.51, -5.75, 34.1], [-5.65, -8.98, 34.14], [-2.55, -7.29, 34.14], [-6.51, -10.63, 32.86], [-4.55, -10.6, 31.6], [-4.44, -7.35, 31.58], [-7.51, -9.02, 31.57], [-3.51, -8.99, 30.3], [-2.55, -7.42, 28.94], [-2.67, -10.72, 29.06], [-5.48, -8.93, 29.11], [-6.49, -7.39, 27.75], [-4.61, -7.4, 26.47], [-7.3, -9.3, 26.68], [-1.37, -5.48, 26.64]], "relaxed_positions_A": [[-5.92, -11.84, 7.25], [-4.44, -10.36, 7.23], [-4.44, -10.36, 9.34], [-5.92, -11.84, 9.36], [-2.96, -8.88, 11.43], [-4.44, -10.36, 11.45], [-4.44, -10.36, 13.53], [-5.92, -8.88, 13.53], [-5.92, -11.84, 15.62], [-4.44, -10.36, 15.62], [-4.44, -10.36, 17.72], [-2.96, -11.84, 17.72], [-5.92, -11.83, 19.82], [-4.44, -10.36, 19.81], [-4.43, -10.36, 21.92], [-5.91, -11.84, 21.93], [-5.95, -11.8, 24.06], [-4.42, -10.38, 24.06], [-5.92, -8.88, 7.25], [-4.44, -7.4, 7.23], [-4.44, -7.4, 9.34], [-5.92, -8.88, 9.36], [-2.96, -5.92, 11.43], [-4.44, -7.4, 11.45], [-4.44, -7.4, 13.53], [-5.92, -5.92, 13.53], [-5.92, -8.88, 15.62], [-4.44, -7.4, 15.62], [-4.44, -7.4, 17.72], [-2.96, -8.88, 17.72], [-5.91, -8.88, 19.81], [-4.43, -7.4, 19.8], [-4.42, -7.4, 21.9], [-5.89, -8.87, 21.91], [-5.9, -8.88, 24.0], [-4.42, -7.4, 24.09], [-5.92, -5.92, 7.25], [-4.44, -4.44, 7.23], [-4.44, -4.44, 9.34], [-5.92, -5.92, 9.36], [-2.96, -2.96, 11.43], [-4.44, -4.44, 11.45], [-4.44, -4.44, 13.53], [-5.92, -2.96, 13.53], [-5.92, -5.92, 15.62], [-4.44, -4.44, 15.62], [-4.44, -4.44, 17.72], [-2.96, -5.92, 17.72], [-5.91, -5.92, 19.81], [-4.44, -4.43, 19.81], [-4.43, -4.44, 21.91], [-5.89, -5.92, 21.9], [-5.89, -5.91, 23.99], [-4.41, -4.41, 24.02], [-5.92, -2.96, 7.25], [-4.44, -1.48, 7.23], [-4.44, -1.48, 9.34], [-5.92, -2.96, 9.36], [-2.96, -0.0, 11.43], [-4.44, -1.48, 11.45], [-4.44, -1.48, 13.53], [0.0, 0.0, 13.53], [-5.92, -2.96, 15.62], [-4.44, -1.48, 15.62], [-4.44, -1.48, 17.72], [-2.96, -2.96, 17.72], [-5.92, -2.96, 19.82], [-4.44, -1.48, 19.82], [-4.45, -1.48, 21.92], [-5.91, -2.96, 21.92], [-5.93, -3.01, 24.06], [-4.49, -1.4, 24.08], [-2.96, -11.84, 7.25], [-7.4, -10.36, 7.23], [-7.4, -10.36, 9.34], [-2.96, -11.84, 9.36], [-5.92, -8.88, 11.43], [-7.4, -10.36, 11.45], [-7.4, -10.36, 13.53], [-2.96, -8.88, 13.53], [-2.96, -11.84, 15.62], [-7.4, -10.36, 15.62], [-7.4, -10.36, 17.72], [-5.92, -11.84, 17.72], [-2.96, -11.84, 19.82], [-7.4, -10.36, 19.82], [-7.39, -10.34, 21.92], [-2.97, -11.84, 21.93], [-2.94, -11.8, 24.04], [-7.38, -10.3, 23.97], [-2.96, -8.88, 7.25], [-1.48, -7.4, 7.23], [-1.48, -7.4, 9.34], [-2.96, -8.88, 9.36], [-5.92, -5.92, 11.43], [-1.48, -7.4, 11.45], [-1.48, -7.4, 13.53], [-2.96, -5.92, 13.53], [-2.96, -8.88, 15.62], [-1.48, -7.4, 15.62], [-1.48, -7.4, 17.72], [-5.92, -8.88, 17.72], [-2.96, -8.88, 19.81], [-7.39, -7.4, 19.82], [-7.39, -7.4, 21.92], [-2.96, -8.88, 21.91], [-2.93, -8.86, 24.04], [-7.37, -7.4, 23.98], [-2.96, -5.92, 7.25], [-1.48, -4.44, 7.23], [-1.48, -4.44, 9.34], [-2.96, -5.92, 9.36], [-5.92, -2.96, 11.43], [-1.48, -4.44, 11.45], [-1.48, -4.44, 13.53], [-2.96, -2.96, 13.53], [-2.96, -5.92, 15.62], [-1.48, -4.44, 15.62], [-1.48, -4.44, 17.72], [-5.92, -5.92, 17.72], [-2.96, -5.92, 19.81], [-1.48, -4.44, 19.82], [-1.47, -4.45, 21.91], [-2.96, -5.92, 21.91], [-2.93, -5.93, 24.04], [-1.45, -4.5, 23.97], [-2.96, -2.96, 7.25], [-1.48, -1.48, 7.23], [-1.48, -1.48, 9.34], [-2.96, -2.96, 9.36], [-0.0, -0.0, 11.43], [-1.48, -1.48, 11.45], [-1.48, -1.48, 13.53], [-2.96, 0.0, 13.53], [-2.96, -2.96, 15.62], [-1.48, -1.48, 15.62], [-1.48, -1.48, 17.72], [-5.92, -2.96, 17.72], [-2.96, -2.96, 19.82], [-1.48, -1.48, 19.82], [-1.49, -1.5, 21.93], [-2.97, -2.95, 21.92], [-2.94, -3.01, 24.03], [-1.5, -1.55, 24.05], [-2.96, -0.0, 7.25], [-4.44, -13.32, 7.23], [-4.44, -13.32, 9.34], [-2.96, -0.0, 9.36], [-2.96, -11.84, 11.43], [-4.44, -13.32, 11.45], [-4.44, -13.32, 13.53], [-5.92, -11.84, 13.53], [-2.96, 0.0, 15.62], [-4.44, -13.32, 15.62], [-4.44, -13.32, 17.72], [0.0, 0.0, 17.72], [-2.96, -0.0, 19.82], [-4.44, -13.32, 19.82], [-4.46, -13.31, 21.92], [-2.97, -0.01, 21.93], [-5.96, -14.8, 24.0], [-4.49, -13.39, 24.09], [-0.0, -0.0, 7.25], [-7.4, -13.32, 7.23], [-7.4, -13.32, 9.34], [-0.0, -0.0, 9.36], [-5.92, -11.84, 11.43], [-7.4, -13.32, 11.45], [-7.4, -13.32, 13.53], [-2.96, -11.84, 13.53], [0.0, 0.0, 15.62], [-7.4, -13.32, 15.62], [-7.4, -13.32, 17.72], [-2.96, 0.0, 17.72], [-2.97, -14.79, 19.82], [-7.4, -13.32, 19.83], [-7.41, -13.3, 21.92], [-2.98, -14.79, 21.93], [-3.0, -14.78, 24.0], [-7.42, -13.26, 24.01], [-6.54, -4.02, 37.57], [-4.68, -4.0, 36.62], [-1.5, -5.62, 36.58], [-1.58, -2.46, 36.57], [-3.58, -2.39, 35.35], [-2.57, -0.82, 34.1], [-2.71, -4.05, 34.14], [-5.53, -2.36, 34.15], [-3.56, -5.7, 32.86], [-1.61, -5.66, 31.61], [-1.49, -2.41, 31.59], [-4.57, -4.09, 31.57], [-6.52, -4.08, 30.34], [-5.51, -2.54, 29.01], [-5.62, -5.76, 29.09], [-2.53, -3.98, 29.08], [-3.57, -2.45, 27.86], [-1.56, -2.03, 26.55], [-4.31, -4.26, 26.51], [-4.49, -1.13, 26.36], [-6.54, -13.88, 37.57], [-4.68, -13.86, 36.62], [-4.46, -0.69, 36.58], [-7.5, -12.32, 36.57], [-3.58, -12.25, 35.35], [-2.57, -10.68, 34.1], [-8.63, -13.91, 34.14], [-5.53, -12.22, 34.15], [-0.61, -0.77, 32.86], [-4.57, -0.73, 31.61], [-7.41, -12.27, 31.59], [-4.57, -13.95, 31.57], [-6.57, -13.9, 30.34], [-5.6, -12.28, 29.05], [-2.77, -0.72, 29.07], [-8.6, -13.98, 29.13], [-3.63, -12.31, 27.88], [-7.51, -12.7, 26.64], [-4.51, -13.66, 26.39], [-4.34, -10.53, 26.48], [-3.58, -8.95, 37.57], [-7.64, -8.93, 36.62], [-4.46, -10.55, 36.58], [-4.54, -7.39, 36.57], [-6.54, -7.32, 35.35], [-5.53, -5.75, 34.1], [-5.67, -8.98, 34.14], [-2.57, -7.29, 34.15], [-6.52, -10.63, 32.86], [-4.57, -10.59, 31.61], [-4.45, -7.34, 31.59], [-7.53, -9.02, 31.57], [-3.52, -8.99, 30.31], [-2.55, -7.43, 28.91], [-2.69, -10.72, 29.08], [-5.47, -8.93, 29.1], [-6.53, -7.4, 27.7], [-4.62, -7.37, 26.44], [-7.26, -9.37, 26.66], [-1.34, -5.41, 26.62]], "largest_force_eV_per_A": 0.051}, "run_times": ["structure search with the learned potential PET-MAD and D3 (240 atoms): 314 s on 16 vCPUs (AMD EPYC).", "r²SCAN+rVV10 potentials and edges of a bulk crystal in our DFT code (2 atoms): 6 s on 16 vCPUs (Intel Xeon).", "HSE06 band edges of a bulk crystal in our DFT code (2 atoms): 4 s on 16 vCPUs (AMD EPYC).", "r²SCAN+rVV10 relaxation of a slab in our DFT code, 4 runs (60 to 240 atoms): 74 to 1,589 s each on 16 vCPUs (AMD EPYC, Intel Xeon).", "r²SCAN+rVV10 single point of a slab in our DFT code, 5 runs (60 to 240 atoms): 47 to 681 s each on 16 vCPUs (AMD EPYC).", "r²SCAN+rVV10 relaxation of a slab in our DFT code (240 atoms): 2,776 s on 16 vCPUs (AMD EPYC)."]}